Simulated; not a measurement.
{"formula": "Ra2LuRuO6", "space_group": "Fm-3m", "property": "effective masses", "method": {"name": "r²SCAN without spin–orbit coupling or phonons, as the bare bands' conductivity masses, averaged over each edge's carriers at 300 K", "program": "The DFT code and BoltzTraP2 26.3.1"}, "notes": ["The distance to the next band is the least at one k-point, among the states within 0.1 eV of the edge.", "The masses are averaged over magnetic domains.", "Spin–orbit coupling on its heavy atoms can change the masses markedly.", "r²SCAN puts lutetium's filled 4f level too high, so it may form the valence top here or mix into it, where a real crystal's doesn't.", "The moments are held in their order, which a real crystal may have lost at 300 K. Another order, even of nearly the same energy, can halve or double a heavy mass.", "The remaining notes are on the crystal's structure and ground state.", "Nearly all the compounds of Ra from which the hull is built are copies of like elements' compounds, so a missing competing phase is likelier than usual.", "The magnetic orders were compared without spin–orbit coupling, which is strong on Ru, and can change which is lowest.", "r²SCAN can choose the wrong magnetic order, or give one to a crystal that really has none."], "caution": "Some of these results are doubtful; see the notes after them.", "structure": {"cell": {"a": 8.373}, "sites": [["Ra", "8c", 0.25, 0.25, 0.25], ["Lu", "4a", 0, 0, 0], ["Ru", "4b", 0.5, 0.5, 0.5], ["O", "24e", 0.2639, 0, 0]], "relaxed_in": "r²SCAN", "starting_structure": "a guess, made by putting other elements into another crystal's structure, with its cell estimated from like compounds, by learned potentials and a fit to DFT's volumes"}, "values": {"electron_mass_mₑ": 0.87, "electron_density_of_states_mass_mₑ": 1.2, "effective_density_of_conduction_states_at_300_K_per_cm3": 3.3e+19, "distance_to_the_next_conduction_band_of_its_spin_eV": 0.49, "hole_mass_mₑ": 3.8, "hole_density_of_states_mass_mₑ": 4.7, "effective_density_of_valence_states_at_300_K_per_cm3": 2.5e+20, "distance_to_the_next_valence_band_of_its_spin_eV": 0.0}, "ground_state": {"method": "r²SCAN", "program": "dft", "energy_above_hull_meV_per_atom": 0, "magnetic_order": "antiferromagnetic"}, "notes_on_the_results": {"notes": ["The gap of these bands, 0.95 eV, is well under HSE06's, 2.21, so their edges may be other states than the real ones, or have other shapes.", "The magnetic cell is twice as large as the crystal's primitive cell. That folds the bands, so the next band can be the same one, brought from another wavevector.", "The remaining notes are on the crystal's structure and ground state.", "Without a U, the gap in r²SCAN of a compound with moments on an open d shell can be several times too narrow."], "on_the_method": {"known_error": "We have no test on magnets or on bands as narrow as its holes', whose masses depend strongly on the functional, and whose real carriers often hop as small polarons."}}, "run_times": {"this_property": ["r²SCAN single point with band energies, 5 runs (20 atoms, 150 k-points, spin-polarised): from 38 s (bands at 30 k-points) to 3.1 min (bands at 320 k-points) on 16 vCPUs, summing to 9.2 min.", "BoltzTraP2, band interpolation and Boltzmann transport (20 atoms, 10 bands, 466 irreducible k-points): 5 s on 4 vCPUs (AMD EPYC).", "Together these used 2.5 vCPU-hours."]}}